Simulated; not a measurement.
{"formula": "TlBa2InO5", "space_group": "Ima2", "property": "orbital make-up of the electronic states", "method": {"name": "r²SCAN, with Löwdin's projections of the states", "program": "our DFT code", "known_error": "In our tests on 61 crystals, our DFT code and VASP agreed within 0.05 eV on a centre and 1 point on a share nine times in ten, but another choice of orbitals often changes a share by 10 to 60% of itself, and typically moves a centre by 0.1 eV, or by 0.3 for an early metal's d and 0.7 for a metal's p."}, "notes": ["Our DFT code projects the states on free atoms' orbitals, made orthogonal by Löwdin's method, and our own script averages over energy, so counts and shares are approximate.", "A shell's centre is the mean energy of the middle 80% of its filled states, over all its element's atoms, and its marks are the means around their 10% and 90% points. Its count includes its share of the bonds, so a formally empty shell has one too.", "What a shell has below the lowest energy that is counted, as in the 2s bands of N, O and F, is left out, so its count can be short.", "The shares of the highest filled and the lowest empty state are means over any states that are degenerate with them. Those within 0.3 eV can differ, since a flatter band nearby can outweigh that state.", "The rest of the states lies in shells that aren't named, such as most elements' outer s, or in no orbital, as between the atoms. At the lowest empty state it is so large that the named shells are a poor description. Most metals' empty p shells aren't projected on, so their neighbours' counts and shares take in part of that weight.", "The empty d shell of Ba is projected on for the shares, and not for the counts.", "The d shell of Ba is wide enough to take in part of the neighbours' states, so its weight in the filled states can be too high.", "These states are calculated without spin–orbit coupling, which would split Ba 5p, In 5p and Tl 6p.", "The remaining notes are on the crystal's structure and ground state.", "The gap of an oxide of Zn, Cd, In or tetravalent Sn in r²SCAN is often half the real one."], "values": {"filled_shells": {"Tl 6s": {"electrons_per_atom": 0.9, "centre_eV": -5.6, "lower_mark_eV": -6.3, "upper_mark_eV": -4.2}, "Tl 6p": {"electrons_per_atom": 0.9, "centre_eV": -2.78, "lower_mark_eV": -7.2, "upper_mark_eV": -1.7}, "Ba 5p": {"electrons_per_atom": 5.9, "centre_eV": -10.86, "lower_mark_eV": -11.2, "upper_mark_eV": -9.7}, "In 5s": {"electrons_per_atom": 0.6, "centre_eV": -5.24, "lower_mark_eV": -7.0, "upper_mark_eV": -3.3}, "In 5p": {"electrons_per_atom": 0.8, "centre_eV": -3.25, "lower_mark_eV": -7.8, "upper_mark_eV": -1.6}, "O 2p": {"electrons_per_atom": 5.1, "centre_eV": -1.81, "lower_mark_eV": -4.4, "upper_mark_eV": -0.8}}, "shares_within_0.3_eV_of_the_valence_band_top_percent": {"O 2p": 92, "In 5p": 1, "the rest": 7}, "shares_within_0.3_eV_of_the_conduction_band_bottom_percent": {"O 2p": 30, "Tl 6s": 20, "In 5s": 11, "Tl 6p": 3, "Ba 5d": 1, "the rest": 36}, "shares_of_the_highest_filled_state_percent": {"O 2p": 92, "the rest": 7}, "shares_of_the_lowest_empty_state_percent": {"O 2p": 24, "Tl 6s": 19, "In 5s": 13, "Tl 6p": 2, "Ba 5d": 1, "the rest": 41}}, "structure": {"cell": {"a": 17.217, "b": 6.062, "c": 5.967}, "sites": [["Tl", "4b", 0.25, 0.0491, 0], ["Ba", "8c", 0.1082, 0.5097, 0.0247], ["In", "4a", 0, 0, 0.0276], ["O", "4b", 0.25, 0.1077, 0.6305], ["O", "8c", 0.006, 0.2467, 0.7746], ["O", "8c", 0.1329, 0.5434, 0.5468]], "relaxed_in": "r²SCAN", "starting_structure": "a guess, made by putting other elements into another crystal's structure, and relaxing or resizing it with learned potentials"}, "ground_state": {"method": "r²SCAN", "program": "our DFT code", "energy_above_hull_meV_per_atom": 0, "magnetic_order": "none"}, "notes_on_the_results": {"notes": ["Energies are from the valence-band top, and states are counted down to −12 eV, or −17 for Tl 6s, Ba 5p and In 5s. A shell may have gaps between its marks, so its centre is a mean and needn't be a level. Weight in a distant band can pull a mark far out, and the centre too.", "The highest energy at which Ba 5p holds most of the states is −10.68 eV, with no empty range between that and the next filled states."]}, "run_times": {"this_property": ["Our DFT code, r²SCAN single point with density of states, 2 runs (18 atoms, 5×5×5 k-mesh, 10×10×10 k-mesh for the density of states): 52 s to 1.8 min each on 16 vCPUs.", "Of these, the runs added for the analysis of the shells (methods run: r²SCAN) used 29 vCPU-minutes.", "Of these, the runs added for the analysis of the band edges (methods run: r²SCAN) used 14 vCPU-minutes.", "A calculation may also rest on runs that weren't added for it."]}}